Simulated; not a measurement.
{"property": "segregation of a dopant, solute or vacancy to a planar fault", "host": "Ir", "host_structure": "fcc", "fault": "top of the slip by 1/6[1 1 -2] on (1 1 1)", "guest": "Mg on a site of Ir", "series": ["Guests on sites of Ir at the top of the slip by 1/6[1 1 -2] on (1 1 1) in fcc Ir"], "definition": "A segregation energy is that of the cell with the guest at a site, less that with it at the reference, 10.0 Å from the fault's middle. A negative one means that the fault binds the guest. The crystal has slipped by 0.58 of the vector, where its energy is highest, so a negative one lowers the barrier to slip.", "method": "r²SCAN, with plane waves and PAW, in a fixed periodic cell of 120 sites, in which the faults lie 22 Å apart and the guest 9.4 Å from its images. The learned potential PET-MAD, which knows no charge, relaxed 15 starts, with the guest or its neighbours pushed off each site. r²SCAN relaxed every atom, from each ideal site, keeping each start's symmetry, with each atomic plane's centre held sideways. The plane waves faded out smoothly about a cutoff of 570 eV, with Gaussian smearing of 0.2 eV, and energies are taken to zero width. It was relaxed on 4×4×1 k-points, and its energy is on 7×7×2. The DFT code's search for lower electronic states ran on each final structure, on the coarser mesh, and included magnetic ones. PBEsol and RPBE repeated the main sites as single points on r²SCAN's structures, at 330 and 330 eV. The structures were scaled by 0.996 for PBEsol and 1.011 for RPBE, which brings the pure host to that functional's own volume. There is no spin–orbit coupling, and no vibration or temperature. Neighbours are listed out to 3.32 Å, or to 1.22 times the nearest one's distance if that is more.", "known_errors": "These segregation energies haven't been checked against measurements. Wider or longer cells, or denser k-meshes, moved the energies of ten substitutional solutes in nonmagnetic elemental metals by 0.005 eV (5%) on average, and at most by 0.02. Larger cells weren't tried in compounds. A search with three times the starts and no symmetry changed one of 13 cases drawn at random, none of them an interstitial, by over 0.01 eV. That was Ni in TiN, by 0.06, which can leave its site in several directions. A metal's expansion is an estimate, corrected by the finer mesh's stress and a guessed stiffness, and can differ by 0.05 Å from its relaxed structure's.", "segregation_energy_on_the_site_nearest_the_fault's_middle_eV": {"r2SCAN": -0.151, "PBEsol": -0.168, "RPBE": -0.156}, "agreement": "The methods agree on the sign. They span 0.017, or 11% of their mean size.", "sites": [{"height_ang": -1.16, "segregation_energy_eV": {"r2SCAN": -0.151, "PBEsol": -0.168, "RPBE": -0.156}, "r2SCAN": {"without_the_guest": {"neighbours_ang": "2 Ir at 2.695, 3 Ir at 2.707, 6 Ir at 2.719, 1 Ir at 3.220", "bader_charge_e": -0.02}, "neighbours_ang": "2 Ir at 2.686, 2 Ir at 2.725, 4 Ir at 2.738, 2 Ir at 2.757, 1 Ir at 2.789, 1 Ir at 3.132, 1 Ir at 3.308", "move_off_the_site_ang": 0.07, "bader_charge_e": 1.64, "segregation_on_the_coarser_mesh_eV": -0.126}}, {"height_ang": -3.37, "segregation_energy_eV": {"r2SCAN": -0.072, "PBEsol": -0.047, "RPBE": -0.049}, "r2SCAN": {"without_the_guest": {"neighbours_ang": "3 Ir at 2.707, 9 Ir at 2.718", "bader_charge_e": 0.02}, "neighbours_ang": "2 Ir at 2.709, 4 Ir at 2.716, 3 Ir at 2.725, 3 Ir at 2.741", "move_off_the_site_ang": 0.02, "bader_charge_e": 1.64, "segregation_on_the_coarser_mesh_eV": -0.069}}, {"height_ang": -5.58, "segregation_energy_eV": {"r2SCAN": 0.067}, "r2SCAN": {"without_the_guest": {"neighbours_ang": "12 Ir at 2.718", "bader_charge_e": 0.0}, "neighbours_ang": "6 Ir at 2.720, 5 Ir at 2.732, 1 Ir at 2.737", "move_off_the_site_ang": 0.01, "bader_charge_e": 1.64, "segregation_on_the_coarser_mesh_eV": 0.068}}, {"height_ang": -7.8, "segregation_energy_eV": {"r2SCAN": 0.019}, "r2SCAN": {"without_the_guest": {"neighbours_ang": "12 Ir at 2.719", "bader_charge_e": 0.0}, "neighbours_ang": "6 Ir at 2.722, 6 Ir at 2.734", "move_off_the_site_ang": 0.0, "bader_charge_e": 1.64, "segregation_on_the_coarser_mesh_eV": 0.02}}, {"height_ang": -10.02, "role": "the reference", "stands_at_eV": 0.0, "r2SCAN": {"without_the_guest": {"neighbours_ang": "12 Ir at 2.719", "bader_charge_e": 0.0}, "neighbours_ang": "6 Ir at 2.721, 6 Ir at 2.733", "move_off_the_site_ang": 0.0, "bader_charge_e": 1.64}}], "change_in_the_fault's_energy_for_each_percent_of_those_sites_mJ_per_m2": {"about": "It's an estimate for dilute guests spread at random, with no segregation. One part sums the energies on the 6 atomic planes of Ir nearest the fault, and is uncertain by about 2.9, from the reference alone. The other is from the fault's own stress, as each per cent changes the lattice by +0.014%, taken as alike along all axes.", "r2SCAN": -7.8, "its_parts": {"from_the_sites": -7.8, "from_the_lattice": 0.0}}, "relaxation_volume_at_the_reference_from_the_cell's_pressure_r2SCAN_ang3": 0.6, "clean_fault_r2SCAN": {"energy_mJ_per_m2": 730, "expansion_along_the_normal_ang": 0.07, "volume_for_each_site_ang3": 14.26}, "perfect_crystal_r2SCAN": {"space_group": "Fm-3m (225)", "unstrained_cell_to_which_the_indices_refer": {"a_ang": 3.845, "b_ang": 3.845, "c_ang": 3.845, "alpha": 90.0, "beta": 90.0, "gamma": 90.0}, "bulk_modulus_at_fixed_shape_and_sites_GPa": 377}, "structures_r2SCAN": {"about": "The atoms are those nearest the guest, in Å from it, with z along the fault's normal.", "cell_ang": [[8.157, -4.709, 0.0], [0.0, 9.419, 0.0], [-0.571, 1.24, 22.269]], "at_a_height_of_-1.16_ang": ["Mg 0.000 0.000 0.000", "Ir -0.591 1.276 2.289", "Ir 0.809 -1.151 2.289", "Ir 1.358 2.361 -0.072", "Ir 2.724 -0.005 -0.072", "Ir -1.365 -2.370 -0.086", "Ir -2.737 0.002 -0.088", "Ir 1.349 -2.383 -0.074", "Ir -1.389 2.359 -0.074", "Ir -0.008 1.563 -2.271", "Ir 1.350 -0.788 -2.271", "Ir -1.372 -0.792 -2.296", "Ir -1.920 -1.108 2.213", "Ir 2.114 1.220 2.234", "Ir 2.696 1.557 -2.266", "Ir -0.005 -3.131 -2.267", "Ir -2.713 1.561 -2.268", "Ir -0.579 -3.471 2.243", "Ir -3.295 1.235 2.242", "Ir 0.784 3.586 2.247", "Ir 3.496 -1.114 2.248", "Ir -0.578 -0.334 4.439", "Ir -1.942 3.585 2.250", "Ir 2.135 -3.476 2.249", "Ir -0.009 4.698 -0.077", "Ir 4.065 -2.358 -0.076", "Ir 4.074 2.351 -0.073", "Ir 4.069 -0.793 -2.279", "Ir -1.363 3.919 -2.280", "Ir 2.711 -3.141 -2.280"], "at_the_reference": ["Mg 0.000 0.000 0.000", "Ir 1.360 2.355 -0.001", "Ir -1.361 -2.355 0.000", "Ir 2.721 0.000 -0.002", "Ir 1.361 -2.357 0.001", "Ir -2.722 0.000 0.000", "Ir -1.362 2.357 -0.001", "Ir -0.001 -1.577 2.232", "Ir 1.366 0.789 2.233", "Ir 1.364 -0.787 -2.233", "Ir -1.365 0.787 2.233", "Ir 0.000 1.576 -2.233", "Ir -1.365 -0.789 -2.233", "Ir 2.707 -1.564 2.209", "Ir 2.708 1.564 -2.210", "Ir -2.709 -1.564 2.209", "Ir 0.000 -3.127 -2.209", "Ir -2.708 1.563 -2.210", "Ir -0.001 3.128 2.208", "Ir 2.721 3.137 2.218", "Ir 4.077 -0.788 -2.220", "Ir -4.077 0.789 2.217", "Ir 1.358 0.784 -4.440", "Ir -4.078 -2.355 0.000", "Ir -2.722 -3.137 -2.220", "Ir -1.357 3.926 -2.220", "Ir 0.000 -4.709 -0.001", "Ir 1.356 -3.926 2.218", "Ir 2.721 -3.138 -2.220", "Ir -4.078 2.355 0.000"]}, "run_times": ["r²SCAN relaxation of the perfect crystal, in the DFT code (1 atoms): 14 s on 8 vCPUs (AMD EPYC).", "r²SCAN single points of the perfect crystal, in the DFT code (10 atoms): 239 s on 8 vCPUs (AMD EPYC).", "r²SCAN relaxations and single points along a slip, in the DFT code, 2 runs (10 atoms): 245 to 1,993 s each on 16 vCPUs (AMD EPYC).", "a search of a guest's sites and forms on the learned potential PET-MAD (120 atoms): 59 s on 16 vCPUs (AMD EPYC).", "r²SCAN runs of the wide cell without a guest, in the DFT code, 2 runs (120 atoms): 784 to 1,418 s each on 16 vCPUs (AMD EPYC, Intel Xeon).", "r²SCAN relaxation and single point of a guest at one site, in the DFT code, 5 runs (120 atoms): 921 to 2,446 s each on 32 vCPUs (AMD EPYC, Intel Xeon).", "PBEsol search for the perfect crystal's volume, in the DFT code (1 atoms): 5 s on 8 vCPUs (AMD EPYC).", "PBEsol single points on r²SCAN's structures, in the DFT code, 3 runs (120 atoms): 776 to 1,085 s each on 16 vCPUs (AMD EPYC, Intel Xeon).", "RPBE search for the perfect crystal's volume, in the DFT code (1 atoms): 4 s on 8 vCPUs (AMD EPYC).", "RPBE single points on r²SCAN's structures, in the DFT code, 3 runs (120 atoms): 556 to 729 s each on 16 vCPUs (AMD EPYC)."]}